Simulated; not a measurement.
{"formula": "Ba2SiP2", "space_group": "P2_1/c", "property": "band gap", "method": {"name": "HSE06, without phonons or spin–orbit coupling, but for the values that name the coupling", "program": "dft"}, "notes": ["HSE06's band edges were sought on its k-mesh, at points where the ground state's bands lie at or near their edges, and where its own levels pointed to a narrower gap. So a place that symmetry doesn't fix is usually taken from those bands, and is only rough.", "Coordinates of k are in the reciprocal axes of the conventional cell."], "structure": {"cell": {"a": 8.529, "b": 9.501, "c": 7.42, "beta": 106.34}, "sites": [["Ba", "4e", 0.0087, 0.1464, 0.265], ["Ba", "4e", 0.4846, 0.6637, 0.1008], ["Si", "4e", 0.3619, 0.0127, 0.9641], ["P", "4e", 0.2418, 0.5917, 0.6557], ["P", "4e", 0.2467, 0.0941, 0.6794]], "relaxed_in": "r²SCAN+rVV10", "starting_structure": "a guess, made by putting other elements into another crystal's structure, and relaxing or resizing it with learned potentials"}, "values": {"band_gap_eV": 0.8, "gap_type": "indirect", "valence_top_at": "Γ", "conduction_bottom_at": "near k = (0.17, 0, −0.36)", "least_direct_gap_eV": 1.13, "least_direct_gap_at": "near k = (0.1, 0, −0.28)", "band_gap_with_spin_orbit_eV": 0.8}, "ground_state": {"method": "r²SCAN+rVV10", "program": "dft", "energy_above_hull_meV_per_atom": 0, "band_gap_eV": 0.53, "magnetic_order": "none"}, "notes_on_the_results": {"notes": ["Spin–orbit coupling doesn't change the gap in r²SCAN on this structure, and so is taken not to change HSE06's."], "on_the_method": {"known_error": "In our tests on 27 semiconductors to which it gave under 1 eV, HSE06 missed the measured gap by 0.2 eV on average."}}, "run_times": {"this_property": ["HSE06 single point with band energies (20 atoms, 36 k-points, bands at 7 k-points): 34 s on 32 vCPUs (AMD EPYC).", "r²SCAN single point (20 atoms, 20 k-points): 15 s on 4 vCPUs (AMD EPYC).", "r²SCAN single point (20 atoms, 72 k-points): 8 s on 16 vCPUs (AMD EPYC).", "r²SCAN single point with band energies, 3 runs (20 atoms, 40 k-points): from 8 s (bands at 11 k-points) to 27 s (bands at 109 k-points) on 16 vCPUs (AMD EPYC), summing to 47 s.", "r²SCAN+SOC single point with band energies (20 atoms, 36 k-points, with a search for the band edges over many further k-points): 34 s on 16 vCPUs (AMD EPYC).", "Together these used 43 vCPU-minutes.", "Of these, the runs added for a study of the band edges with spin–orbit coupling (methods run: r²SCAN, r²SCAN+SOC) used 25 vCPU-minutes.", "A calculation may also rest on runs that weren't added for it."]}}